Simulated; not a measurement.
{"reaction": "TaH2Cp2(OH) + H2O → TaHCp2(OH)2 + H2", "what": "Protolysis in the gas: the OH of H2O takes the place of H on Ta, and that leaves with its H.", "abbreviations": {"Cp": "cyclopentadienyl, C5H5"}, "about": "One reaction of two uncharged molecules in the gas. The first is a precursor for atomic layer or chemical vapour deposition, a fragment of one or the product of its earlier exchanges, and the other a co-reactant, etchant, by-product or radical that it may meet. Such reactions run where doses overlap, and are only analogues of those on a surface. The reaction was listed by rule, so the same pair may react faster in another way, and its molecules may never have been made. Each is taken as a monomer, though some, such as BH3 and many of Al's, dimerise. Formulas show which atoms are joined, and no multiple bonds.", "method": {"program": "PySCF 2.15.1, in Gaussian basis sets with density fitting. Elements beyond Kr have scalar-relativistic core potentials, and lighter ones no relativity.", "search": "The learned potential OrbMol-v2 searched each molecule's shapes, conformers and spins. It sought the path from random guesses with the bonds half made, and by drawing the free molecules together, and followed each saddle down on both sides. Isomers of one complex are taken to interconvert freely.", "structures": "The lowest few forms of each molecule and the lowest path's saddles were relaxed in ωB97X-D3(BJ), in def2-TZVP with def2-SVP on C and H. So were that path's intermediates, and the reactants' complex and the deepest one where the potential binds them by over 34 kJ/mol, in one whole spin. That functional also gave the harmonic vibrations (by finite differences), the dipoles, the Mayer bond orders and the Hirshfeld charges, whose free atoms are spherical, spin-restricted Hartree–Fock ones.", "energies": "Single points on those structures in def2-TZVPD, with no counterpoise correction. ωB97M-V is the main method, and each molecule has the spin that is lowest in it. Open shells are unrestricted, and so is a singlet saddle, pair's complex or molecule with a partly filled d shell, where ωB97X-D3(BJ) finds that lower. Those states were tested for stability only in that functional, from which the others start. The d⁰ molecules of Cr, Ru and Os were tested too, unless a doubt says otherwise, but are taken as open shells only where all four functionals prefer that by 8 kJ/mol or more, since exact exchange favours it. Other singlet molecules are restricted and untested. r²SCAN has no exact exchange, and usually puts barriers too low. Spin–orbit coupling is left out, but for the levels of free O, OH and halogen atoms, which are from separate first-order PBE0 runs in our DFT code.", "thermal_terms": "Ideal gases at 1 bar, of rigid rotors with unscaled harmonic vibrations, each in one conformer. The entropy of modes under about 100 cm⁻¹ is damped by Grimme's formula. All the methods share these terms.", "rates": "Transition-state theory from the free reactants over each saddle, with Eckart's tunnelling. That is in series with their meeting, as hard spheres 5 Å across, and with the products' parting, by detailed balance with such a meeting (or for a single product, with its falling apart at kT/h). They're forward rates, in the limit of high pressure, with any complex in a steady state. An error of 10 kJ/mol changes one eightfold at 300 °C. The shared entropies' error can be tenfold too, and isn't in the spread."}, "known_errors": ["Against measurements on small molecules, ωB97M-V missed three of our five marks. Its reaction enthalpies are off by 7 kJ/mol on average (8%) in 27 cases with no transition metal, which passed, and by 20 (24%) in 14 with one, which missed. Its 16 rates of abstraction are off threefold on average, which passed. Its 12 other rates are off twentyfold, and their changes between like cases by 106%, which missed. The worst are its only two of transition metals: Ti(NMe2)4 with NH3 is ten million times too slow, for no known reason, and Fe(CO)4 with H2, which changes spin, 20,000 times too fast. Its 20 activation energies are off by 7 kJ/mol (42%), which missed. In that order CCSD(T), which lacks that Ti case, is off by 6%, 16%, elevenfold, eightfold and 21%. Four more cases have no calculated rate. Nearly all the rates are of silanes and germanes, and none is of Mo, W, Ru, Rh or Ir, nor of an exchange between centres, a silylation, an addition to an oxo or a transfer of O.", "In 47 random cases with a rate, most of them small, a separate search from other random starts gave one over ten times higher in 1 (2%), by 300,000 times, and over ten times lower in 2.", "DFT refines only the potential's lowest saddle for a stage, unless that fails. "], "molecules": {"TaH2Cp2(OH)": {"spin": "singlet", "reacting_bonds": ["Ta–H 1.77 Å, order 0.95"], "charges_e": ["Ta +0.41"], "dipole_D": 2.36, "symmetry_number": 1}, "H2O": {"spin": "singlet", "reacting_bonds": ["H–O 0.96 Å, order 1.00"], "dipole_D": 2.05, "symmetry_number": 2}, "TaHCp2(OH)2": {"spin": "singlet", "reacting_bonds": ["Ta–O 2.04 Å, order 1.00"], "charges_e": ["Ta +0.53"], "dipole_D": 3.42, "symmetry_number": 1}, "H2": {"spin": "singlet", "reacting_bonds": ["H–H 0.76 Å, order 1.00"], "dipole_D": 0.0, "symmetry_number": 2}}, "reaction_enthalpy_at_298_K_kJ_mol": {"ωB97M-V": -45.7, "PW6B95-D3(BJ)": -51.0, "PBE0-D3(BJ)": -39.2, "r²SCAN-D4": -60.6, "range": "21.4 kJ/mol, 44% of their mean size", "signs": "agree"}, "of_which_zero_point_kJ_mol": -10.2, "reaction_entropy_at_298_K_J_mol_K": -31.0, "ωB97M-V_reaction_free_energy_at_1_bar_kJ_mol": {"100 °C": -34.1, "200 °C": -31.2, "300 °C": -28.6, "400 °C": -26.2}, "paths": [{"whole_spin": "singlet", "tries": 224, "path": "The lowest found. A lower one may exist.", "stages": [{"saddle_between": "the reactants' complex and the products' complex, by descents on the potential, whose saddle is like this one", "imaginary_mode_cm-1": "1061i", "enthalpy_over_the_free_reactants_at_298_K_kJ_mol": {"ωB97M-V": 92.5, "PW6B95-D3(BJ)": 98.5, "PBE0-D3(BJ)": 87.2, "r²SCAN-D4": 66.7, "range": "31.8 kJ/mol, 37% of their mean size", "signs": "agree"}, "of_which_zero_point_kJ_mol": -2.8, "entropy_at_298_K_J_mol_K": -147.1, "parting": ["Ta–H 1.96 Å, order 0.49", "H–O 1.32 Å, order 0.35"], "forming": ["Ta–O 2.20 Å, order 0.55", "H–H 0.98 Å, order 0.42"], "other_bonds_between_the_two": ["Ta–H 2.00 Å, order 0.23"], "charge_on_the_first_reactants_atoms_e": 0.07, "structure_Å": "Ta 0.00 0.00 0.00; C 0.73 -2.20 -0.66; H 0.14 -3.08 -0.42; C 1.77 -1.64 0.13; H 2.09 -1.99 1.11; C 2.29 -0.51 -0.55; H 3.07 0.15 -0.19; C 1.58 -0.37 -1.77; H 1.71 0.43 -2.49; C 0.61 -1.41 -1.84; H -0.13 -1.54 -2.62; C 3.39 1.95 1.39; H 4.38 1.87 1.84; C 2.23 1.44 1.90; H 2.13 0.88 2.83; C 1.12 1.74 0.98; H 0.24 2.21 1.46; C 1.74 2.55 -0.09; H 1.20 3.00 -0.92; C 3.08 2.65 0.15; H 3.81 3.17 -0.48; H -1.12 -1.29 0.45; H 0.09 -0.41 1.91; O -0.98 0.92 -1.38; H -1.65 1.49 -0.99; O -1.55 0.95 1.24; H -2.36 0.42 1.22; H -0.69 0.17 1.87"}], "lowest_complexes_found": [{"what": "the reactants' complex", "enthalpy_over_the_free_reactants_at_298_K_kJ_mol": {"ωB97M-V": -44.0, "PW6B95-D3(BJ)": -41.5, "PBE0-D3(BJ)": -42.6, "r²SCAN-D4": -41.8, "range": "2.5 kJ/mol, 6% of their mean size", "signs": "agree"}, "entropy_at_298_K_J_mol_K": -131.4, "parting": ["Ta–H 1.77 Å, order 0.94", "H–O 0.99 Å, order 0.96"], "forming": ["Ta–O 3.72 Å, order 0.05", "H–H 3.99 Å, order 0.00"], "charge_on_the_first_reactants_atoms_e": 0.08}]}], "rates": {"°C": [100, 200, 300, 400], "log10_rate_constant_cm3_per_molecule_and_s": {"ωB97M-V": [-26.7, -23.9, -22.1, -20.7], "PW6B95-D3(BJ)": [-27.5, -24.6, -22.6, -21.2], "PBE0-D3(BJ)": [-26.0, -23.4, -21.6, -20.3], "r²SCAN-D4": [-23.1, -21.1, -19.7, -18.7], "range": [4.4, 3.5, 2.9, 2.5]}, "ωB97M-V_log10_chance_per_collision": [-17.4, -14.7, -12.9, -11.6], "ωB97M-V_limited_at_300_°C_by": "a saddle", "ωB97M-V_tunnelling_factor_at_the_highest_saddle": [2.2, 1.6, 1.4, 1.3]}, "doubts": ["Some of these results are doubtful; see the notes after them."], "notes_on_the_results": {"doubts": ["On the potential the singlet saddle's descent towards the reactants stops in a strained form, about 29 kJ/mol over them. The way between the two wasn't sought, so the barrier may be higher."]}, "run_times": ["search over shapes, conformers and spins, with the learned potential OrbMol-v2, 2 runs (25 to 26 atoms): 187 to 200 s each on 16 vCPUs (AMD EPYC).", "ωB97X-D3(BJ) relaxations and vibrations, and single points in four functionals, in PySCF (25 atoms): 6,213 s on 8 vCPUs (AMD EPYC).", "search over shapes, conformers and spins, with the learned potential OrbMol-v2, 2 runs (2 to 3 atoms): 12 to 13 s each on 4 vCPUs (Intel Xeon).", "ωB97X-D3(BJ) relaxations and vibrations, and single points in four functionals, in PySCF, 2 runs (2 to 3 atoms): 8 to 18 s each on 4 vCPUs (AMD EPYC).", "ωB97X-D3(BJ) relaxations and vibrations, and single points in four functionals, in PySCF (26 atoms): 3,782 s on 16 vCPUs (Intel Xeon).", "search for a reaction's path, with the learned potential OrbMol-v2, 2 runs (28 atoms): 803 to 1,570 s each on 16 vCPUs (AMD EPYC, Intel Xeon).", "ωB97X-D3(BJ) saddle search and vibrations, and single points in four functionals, in PySCF (28 atoms): 2,179 s on 16 vCPUs (AMD EPYC).", "ωB97X-D3(BJ) relaxation of a complex, its vibrations, and single points in four functionals, in PySCF (28 atoms): 2,999 s on 16 vCPUs (AMD EPYC)."]}